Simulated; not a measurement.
{"formula": "Y3Rh4Si4", "space_group": "Immm", "property": "orbital make-up of the electronic states", "method": {"name": "r²SCAN, with Löwdin's projections of the states", "program": "our DFT code", "known_error": "In our tests on 61 crystals, our DFT code and VASP agreed within 0.05 eV on a centre and 1 point on a share nine times in ten, but another choice of orbitals often changes a share by 10 to 60% of itself, and typically moves a centre by 0.1 eV, or by 0.3 for an early metal's d and 0.7 for a metal's p."}, "notes": ["Our DFT code projects the states on free atoms' orbitals, made orthogonal by Löwdin's method, and our own script averages over energy, so counts and shares are approximate.", "A shell's centre is the mean energy of the middle 80% of its filled states, over all its element's atoms, and its marks are the means around their 10% and 90% points. Its count includes its share of the bonds, so a formally empty shell has one too.", "Energies are from the Fermi level, and states are counted down to −12 eV, or −17 for Y 4d and Si 3p. A shell may have gaps between its marks, so its centre is a mean and needn't be a level. Weight in a distant band can pull a mark far out, and the centre too.", "Densities of states are of both spins, and are converged to about 5%, except beside narrow peaks and in dips. Those at the Fermi level are averaged over about 0.1 eV, so beside a steep edge they take in its tail.", "The rest of the states lies in shells that aren't named, such as most elements' outer s, or in no orbital, as between the atoms. Most metals' empty p shells aren't projected on, so their neighbours' counts and shares take in part of that weight.", "The d shell of Y is wide enough to take in part of the neighbours' states, so its weight in the filled states and at the Fermi level can be too high."], "structure": {"cell": {"a": 4.014, "b": 4.07, "c": 24.139}, "sites": [["Y", "2a", 0, 0, 0], ["Y", "4j", 0.5, 0, 0.3557], ["Rh", "4i", 0, 0, 0.2497], ["Rh", "4j", 0.5, 0, 0.0988], ["Si", "4i", 0, 0, 0.4513], ["Si", "4j", 0.5, 0, 0.1972]], "relaxed_in": "r²SCAN", "starting_structure": "a guess, made by putting other elements into another crystal's structure, and relaxing or resizing it with learned potentials"}, "values": {"filled_shells": {"Y 4d": {"electrons_per_atom": 1.9, "centre_eV": -2.7, "lower_mark_eV": -7.2, "upper_mark_eV": -0.4}, "Rh 4d": {"electrons_per_atom": 8.4, "centre_eV": -3.05, "lower_mark_eV": -5.1, "upper_mark_eV": -1.4}, "Si 3p": {"electrons_per_atom": 2.9, "centre_eV": -3.48, "lower_mark_eV": -5.7, "upper_mark_eV": -0.7}}, "states_at_the_fermi_level_per_eV_per_atom": 0.46, "mean_states_per_eV_per_atom_in_ranges_from_the_fermi_level": {"−1.5 to 0 eV": 0.54, "−0.3 to 0 eV": 0.45, "0 to 0.3 eV": 0.5, "0 to 1.5 eV": 0.55}, "shares_at_the_fermi_level_percent": {"Y 4d": 32, "Rh 4d": 29, "Si 3p": 28, "the rest": 11}, "states_at_the_fermi_level_per_eV_per_atom_of_its_element": {"Y 4d": 0.53, "Rh 4d": 0.37, "Si 3p": 0.35}}, "ground_state": {"method": "r²SCAN", "program": "our DFT code", "energy_above_hull_meV_per_atom": 20, "magnetic_order": "none"}, "notes_on_the_results": {"notes": ["Within 1.5 eV of the Fermi level the density of states, per eV and atom and averaged over about 0.1 eV, is highest (0.72) at the lower end of that range. Within 1.5 eV of the Fermi level it is lowest (0.38) at −0.35 eV."]}, "run_times": {"this_property": ["Our DFT code, r²SCAN single point with density of states (11 atoms, 9×9×9 k-mesh, 17×17×17 k-mesh for the density of states): 53 s on 16 vCPUs (AMD EPYC)."]}}